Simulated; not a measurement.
{"material": "Pm-3m SrHg(110) on Ia-3 In₂O₃(110)", "family": "metals on semiconductors and insulators", "design": {"substrate": "In2O3", "film": "SrHg", "fit": 1}, "method": "One abrupt interface between two stoichiometric slabs in vacuum, at 0 K, with the film strained to the substrate. Indices are on the axes of each space group's standard setting. Each crystal was relaxed beforehand in r²SCAN+rVV10 in VASP. The learned potential PET-MAD ranked its faces and endings, and with D3 chose the arrangement, and but for magnetic metals and some other magnets set the film's thinning and inner displacements and each slab's far face, which DFT holds as they are. r²SCAN+rVV10 in our DFT code (PAW, 480 eV, dipole correction) relaxed up to 6 Å on each side of the interface, and the same atoms of each slab alone, for up to three pairs of endings. The values are those of the pair with the highest work of separation less the cost of its two cuts, which is the potential's less what the bare slabs gain in DFT. Band edges are those of the unstrained bulk crystals in HSE06, plus any spin–orbit shift from r²SCAN in VASP, lined up by the atoms' potentials in each slab's middle, and followed to the interface along any field there.", "check_against_measurements": {"summary": "The barriers were compared with published measurements on 249 pairs, whatever face was measured and with a pair's two barriers related by its measured gap, and were 0.45 eV off for electrons and 0.53 for holes (root mean square), with the largest misses on wide gaps. Their differences between two substrates under one metal beat predicting none, though for electrons only narrowly without the gaps of over 5 eV, but those between two metals on one substrate didn't: they were 0.44 eV off against 0.38, though 70% of those measured at 0.2 eV or more had the right sign. The works were compared with those of 62 pairs, mostly from liquid drops on ceramics or glass and then raised by 28% (the median by which the solid metals' calculated surface energies exceed their liquids' measured surface tensions), and were 0.76 J/m² too high on average, most of all on nitrides, SiC and diamond, and their differences were worse than predicting none (1.04 against 0.54 J/m²). The dipole is unchecked. Where two metals' barriers were calculated to differ by 0.65 eV or more, the measured difference was typically a third of that, so a ranking of metals is the calculation's, and may not hold in real contacts. The 25 electron barriers that were calculated at 0.6 eV or less, with 1.5 eV or more for holes, were 0.5 eV too low on average. About a fifth of the library was added after this comparison: most of its magnets, ordered alloys and semimetals, every crystal of over 24 atoms, and those with Pr, Nd or a noble gas. Eleven electron barriers with those metals, seven of them Cr's, were then 0.77 eV off, or 0.43 without Cr on BN, which was 2.2 eV too low. Three more were stopped unfinished.", "properties": {"electron barrier": {"bar": "missed, with an error in a change of substrate of 0.63 eV, against a bar of 0.40 and 1.31 for predicting no change", "least_change_taken_as_resolved": "0.65 eV"}, "hole barrier": {"bar": "missed, with an error in a change of substrate of 0.80 eV, against a bar of 0.40 and 1.71 for predicting no change", "least_change_taken_as_resolved": "0.8 eV"}}, "failed": {"a barrier's change between two metals on one substrate": "an error of 0.44 eV, against a bar of 0.40 and 0.38 for predicting no change", "work of separation": "an error in a change of 1.04 J/m², against a bar of 0.45 and 0.54 for predicting no change"}}, "known_limit": "Against measurements of liquid metals on crystals with a gap, this method's works of separation did worse than predicting no change. They are those of ideal, clean faces, and can be many times the measured ones, above all on diamond, SiC and nitrides.", "warnings": ["Only those faces of In₂O₃ that have small cells were tried, so it may have one of lower energy.", "Nothing tests how far the two crystals would react in time, or whether this interface could be grown. Other faces, endings or oxygen contents can give very different values."], "caution": "Some of these results are doubtful; see the notes after them.", "substrate": {"formula": "In2O3", "space_group": "Ia-3", "lattice_lengths_A": [10.15, 10.15, 10.15], "face": "(110)", "cells_in_the_ending": 1, "outer_planes_before_relaxing": "In₃O₃, InO₃ at 0.4 Å, InO₃ at 1.8 Å, In₃O₂ at 2.1 Å", "on_the_relaxed_bare_face": "each element's outermost atom lies at a depth of 0.0 Å for O and 0.2 Å for In", "hse06_gap_eV": 2.6, "r2scan_rvv10_gap_without_spin_orbit_coupling_eV": 1.61, "spin_orbit_coupling_included": true, "bare_ionisation_energy_eV": 7.11, "bare_electron_affinity_eV": 4.51}, "film": {"formula": "SrHg", "space_group": "Pm-3m", "lattice_lengths_A": [3.949, 3.949, 3.949], "face": "(110)", "cells_in_the_ending": 1, "outer_planes_before_relaxing": "SrHg, SrHg at 2.8 Å", "on_the_relaxed_bare_face": "each element's outermost atom lies at a depth of 0.0 Å for Sr and 0.2 Å for Hg", "note": "The lattice lengths are the unstrained crystal's, and the bare levels the strained film's.", "bare_work_function_eV": 2.79}, "fit": "6 cells of SrHg(110) on 2 of In₂O₃(110), with [1-12] along [001], in 145.7 Å² and 300 atoms; the film is strained by +4.9% and +4.9% in the plane and −3.0% along its normal", "values": {"electron_barrier_eV": -0.38, "hole_barrier_eV": 2.98, "work_of_separation_J_per_m2": 1.85, "shortest_distance_across_A": 2.27, "interface_dipole_eV": -1.34}, "standard_errors": {"work_of_separation_J_per_m2": 0.01, "electron_barrier_eV": 0.38, "hole_barrier_eV": 0.38, "interface_dipole_eV": 0.38, "shortest_distance_across_A": 0.03}, "definitions": {"electron_barrier_eV": "The substrate's conduction edge less the Fermi level.", "hole_barrier_eV": "The Fermi level less the substrate's valence edge.", "work_of_separation_J_per_m2": "The energy to part the interface into two relaxed slabs, with the film still strained.", "shortest_distance_across_A": "The shortest distance between an atom of the substrate and one of the film.", "interface_dipole_eV": "How far joining raises the film's levels against the substrate's, from where a common vacuum level puts them.", "standard_errors": "Rough allowances for tied endings, a field in a slab, charge in r²SCAN's bands or a semimetal's gap on the k-mesh. They aren't statistical, and leave out the method's own error."}, "search": ["the learned potential PET-MAD, with D3's dispersion, relaxed 32 placings of 2 pairs of endings, and has a work of separation of 1.87 J/m² for this one", "In₂O₃ ends, before relaxing and in one cell of its face, in In₃O₃, InO₃ at 0.4 Å, InO₃ at 1.8 Å, In₃O₂ at 2.1 Å", "SrHg ends, before relaxing and in one cell of its face, in SrHg, SrHg at 2.8 Å"], "other_endings": ["in the same DFT with In₂O₃ ending in InO₃, In₃O₂ at 0.4 Å, O at 0.6 Å, In₃O₃ at 2.0 Å, which ranks 0.02 J/m² behind: electron barrier −0.47 eV, hole barrier 3.07 eV, dipole −1.28 eV and work of separation 1.83 J/m², with a bare ionisation energy of 7.14 eV for In₂O₃ and Sr–O nearest across (its joined cell's furthest atom, of Hg, moved 2.70 Å; less sure, for charge in r²SCAN's own bands, a negative barrier, a rearranged joined cell and the start of a reaction or of mixing)", "another pair of endings ties with the first, in this ranking or in the potential's alone, so its values could have come first"], "bonding": "shortest distance across 2.27 Å (Sr–O, the film's atom first); contacts within 1.17 times their covalent radii and 0.7 Å of both atoms' shortest: Sr–O 9.6 per nm² at 2.27–3.04 Å, Hg–In 2.1 per nm² at 2.86–2.97 Å, Sr–In 0.7 per nm² at 3.04 Å", "structure": {"cell_A": [[5.86, 8.288, 0.0], [-11.721, 8.288, 0.0], [0.0, 0.0, 48.0]], "symbols": "O O In O In In O In O O In O O O In In O O O In O O In O In In O In O O In O O O In In O O O In O O In O In In O In O O In O O O In In O O O In O O In O In In O In O O In O O O In In O O O In O O In O In In O In O O In O O O In In O O O In O O In O In In O In O O In O O O In In O O O In O O In O In In O In O O In O O O In In O O O In O O In O In In O In O O In O O O In In O O O In O O In O In In O In O O In O O O In In O O O In O O In O In In O In O O In O O O In In O O O In O O In O In In O In O O In O O O In In O O O In O O In O In In O In O O In O O O In In O O O In Sr Hg Sr Hg Sr Hg Sr Hg Sr Hg Sr Hg Sr Hg Sr Hg Sr Hg Sr Hg Sr Hg Sr Hg Sr Hg Sr Hg Sr Hg Sr Hg Sr Hg Sr Hg Sr Hg Sr Hg Sr Hg Sr Hg Sr Hg Sr Hg Sr Hg Sr Hg Sr Hg Sr Hg Sr Hg Sr Hg", "substrate_atoms": 240, "positions_from_the_learned_potential_A": [[-6.48, 12.33, 7.37], [-3.75, 10.37, 7.42], [1.26, 2.32, 7.66], [2.67, 6.65, 7.59], [-7.33, 8.29, 7.78], [-1.46, 4.17, 7.79], [-8.45, 10.03, 7.6], [-7.07, 14.3, 7.95], [-2.01, 6.25, 7.9], [0.71, 4.32, 7.88], [-7.15, 11.26, 9.11], [0.42, 7.23, 9.29], [-10.74, 9.48, 9.39], [-6.31, 9.25, 9.35], [-4.19, 9.6, 9.44], [1.67, 5.47, 9.37], [4.9, 7.5, 9.59], [-5.02, 11.64, 9.67], [-7.99, 13.17, 9.6], [-1.68, 7.34, 9.69], [0.86, 4.14, 10.89], [-8.1, 10.58, 10.95], [-7.53, 8.43, 11.02], [-5.19, 14.15, 11.19], [-10.25, 10.35, 11.28], [4.38, 6.21, 11.25], [2.23, 6.55, 11.29], [-1.25, 4.0, 11.5], [-3.61, 10.13, 11.52], [-9.62, 8.26, 11.57], [1.66, 5.04, 12.79], [5.01, 7.53, 12.87], [-6.71, 9.04, 12.87], [-7.83, 13.23, 12.93], [-7.52, 11.12, 13.03], [-1.66, 6.97, 13.03], [-5.43, 11.53, 13.13], [1.97, 2.9, 13.19], [-0.43, 5.16, 13.2], [-4.59, 9.46, 13.27], [-0.69, 8.17, 14.5], [1.97, 6.18, 14.57], [4.2, 6.35, 14.59], [-0.43, 2.22, 14.76], [-1.47, 4.14, 14.83], [-7.33, 8.29, 14.83], [-5.43, 14.35, 14.89], [-10.06, 10.22, 15.07], [-7.83, 10.39, 15.09], [-5.17, 8.4, 15.15], [-1.27, 7.11, 16.38], [-5.43, 11.42, 16.46], [-7.83, 13.67, 16.46], [-0.43, 5.05, 16.52], [1.66, 5.46, 16.62], [-4.2, 9.6, 16.62], [1.97, 3.35, 16.72], [0.85, 7.53, 16.78], [-10.87, 9.04, 16.78], [-7.52, 11.53, 16.86], [3.78, 8.29, 18.09], [-2.24, 6.44, 18.16], [-4.59, 12.57, 18.17], [-8.1, 10.02, 18.35], [4.4, 6.22, 18.42], [1.47, 2.07, 18.42], [-0.69, 2.41, 18.48], [1.66, 8.15, 18.66], [2.24, 5.99, 18.67], [-6.71, 12.43, 18.74], [-4.2, 9.18, 19.97], [2.08, 3.39, 20.05], [-0.85, 4.9, 20.05], [-10.76, 9.08, 20.11], [-1.66, 6.97, 20.21], [-7.52, 11.12, 20.21], [0.43, 7.38, 20.31], [4.9, 7.04, 20.37], [-6.29, 9.3, 20.37], [1.27, 5.32, 20.45], [-6.55, 12.32, 21.68], [-3.89, 10.32, 21.74], [1.27, 2.21, 21.76], [2.5, 6.37, 21.94], [-7.33, 8.29, 22.0], [-1.47, 4.14, 22.0], [-8.36, 10.21, 22.07], [-7.13, 14.36, 22.24], [-1.97, 6.25, 22.26], [0.69, 4.26, 22.33], [-7.11, 11.25, 23.47], [0.46, 7.26, 23.66], [-10.78, 9.5, 23.66], [-6.29, 9.18, 23.71], [-4.2, 9.59, 23.79], [1.66, 5.46, 23.78], [4.93, 7.49, 23.9], [-5.01, 11.68, 23.97], [-7.95, 13.19, 24.0], [-1.64, 7.4, 24.01], [0.82, 4.13, 25.28], [-8.19, 10.56, 25.13], [-7.52, 8.44, 25.36], [-5.13, 14.16, 25.64], [1.41, 2.03, 25.57], [4.36, 6.26, 25.56], [2.2, 6.54, 25.8], [-1.33, 4.11, 25.82], [-3.65, 10.06, 25.93], [-9.63, 8.32, 26.05], [1.64, 4.77, 27.12], [4.82, 7.74, 27.03], [-6.86, 9.19, 27.31], [-7.93, 13.3, 27.32], [-7.46, 11.28, 26.94], [-1.63, 7.26, 27.4], [-5.49, 11.59, 27.36], [-9.53, 10.96, 27.56], [-0.21, 5.5, 27.76], [-4.66, 9.32, 27.79], [-3.55, 4.04, 7.37], [-0.82, 2.08, 7.42], [-1.67, 10.61, 7.66], [-6.12, 6.65, 7.59], [1.46, 8.29, 7.78], [-4.39, 12.45, 7.79], [0.34, 10.03, 7.6], [-4.14, 6.02, 7.95], [-4.94, 14.54, 7.9], [-2.22, 12.61, 7.88], [1.64, 11.26, 9.11], [-8.37, 7.23, 9.29], [-1.95, 9.48, 9.39], [2.49, 9.25, 9.35], [-1.26, 1.32, 9.44], [-7.12, 5.47, 9.37], [-3.89, 7.5, 9.59], [-2.09, 3.36, 9.67], [-5.06, 4.88, 9.6], [-4.61, 15.63, 9.69], [-2.07, 12.43, 10.89], [0.69, 10.58, 10.95], [1.26, 8.43, 11.02], [-2.26, 5.86, 11.19], [-1.46, 10.35, 11.28], [-4.41, 6.21, 11.25], [-6.56, 6.55, 11.29], [-4.18, 12.28, 11.5], [-0.68, 1.84, 11.52], [-0.83, 8.26, 11.57], [-1.27, 13.33, 12.79], [-3.78, 7.53, 12.87], [2.08, 9.04, 12.87], [-4.9, 4.94, 12.93], [1.27, 11.12, 13.03], [-4.59, 15.26, 13.03], [-2.5, 3.24, 13.13], [-0.96, 11.19, 13.19], [-3.36, 13.45, 13.2], [4.2, 9.46, 13.27], [-9.48, 8.17, 14.5], [-6.82, 6.18, 14.57], [-4.59, 6.35, 14.59], [-3.36, 10.51, 14.76], [-4.4, 12.43, 14.83], [1.47, 8.29, 14.83], [-2.5, 6.06, 14.89], [-1.27, 10.22, 15.07], [0.96, 10.39, 15.09], [3.62, 8.4, 15.15], [-10.06, 7.11, 16.38], [-2.5, 3.13, 16.46], [-4.9, 5.39, 16.46], [-3.36, 13.34, 16.52], [-7.13, 5.46, 16.62], [-1.27, 1.31, 16.62], [-0.96, 11.64, 16.72], [-7.94, 7.53, 16.78], [-2.08, 9.04, 16.78], [1.27, 11.53, 16.86], [-5.01, 8.29, 18.09], [-5.17, 14.73, 18.16], [-1.66, 4.28, 18.17], [0.69, 10.02, 18.35], [-4.4, 6.22, 18.42], [-1.47, 10.36, 18.42], [-3.62, 10.7, 18.48], [-7.13, 8.15, 18.66], [-6.55, 5.99, 18.67], [-3.78, 4.15, 18.74], [-1.27, 0.9, 19.97], [-0.85, 11.67, 20.05], [-3.78, 13.19, 20.05], [-1.97, 9.08, 20.11], [-4.59, 15.26, 20.21], [1.27, 11.12, 20.21], [-8.36, 7.38, 20.31], [-3.89, 7.04, 20.37], [2.5, 9.3, 20.37], [-1.66, 13.61, 20.45], [-3.62, 4.03, 21.68], [-0.96, 2.04, 21.74], [-1.66, 10.5, 21.76], [-6.29, 6.37, 21.94], [1.47, 8.29, 22.0], [-4.4, 12.43, 22.0], [0.43, 10.21, 22.07], [-4.2, 6.08, 22.24], [-4.9, 14.54, 22.26], [-2.24, 12.54, 22.33], [-4.2, 2.98, 23.5], [-8.37, 7.29, 23.68], [-1.99, 9.53, 23.65], [2.53, 9.18, 23.7], [-1.27, 1.33, 23.79], [-7.13, 5.47, 23.76], [-3.88, 7.49, 23.92], [-2.09, 3.42, 23.96], [-5.02, 4.91, 23.98], [-4.59, 15.65, 24.04], [-2.14, 12.45, 25.28], [0.66, 10.52, 25.2], [1.33, 8.41, 25.35], [-2.2, 5.99, 25.61], [-1.51, 10.34, 25.57], [-4.41, 6.24, 25.6], [-6.6, 6.58, 25.68], [-4.19, 12.23, 25.85], [-0.71, 2.01, 25.87], [-0.78, 8.34, 25.88], [-1.28, 13.3, 27.05], [-3.9, 7.34, 27.34], [2.19, 9.12, 27.3], [-5.07, 4.81, 27.13], [1.24, 11.01, 27.15], [-4.89, 15.41, 27.4], [-2.63, 3.52, 27.45], [-0.87, 11.01, 27.52], [-3.03, 12.96, 28.11], [-1.56, 1.58, 27.76], [-2.06, 12.3, 40.63], [-6.94, 7.46, 40.5], [-8.89, 6.77, 37.9], [-5.96, 4.69, 37.98], [-2.06, 12.29, 35.23], [-6.94, 7.46, 35.23], [-8.93, 6.82, 32.55], [-5.89, 4.61, 32.4], [-1.85, 11.38, 29.55], [-6.72, 6.46, 30.13], [3.8, 8.15, 40.63], [-1.08, 3.31, 40.5], [-3.03, 2.62, 37.9], [-0.1, 0.54, 37.98], [3.8, 8.15, 35.23], [-1.08, 3.31, 35.23], [-2.95, 2.64, 32.39], [-0.08, 0.66, 32.71], [3.11, 7.15, 28.48], [-0.34, 2.5, 30.18], [-4.01, 5.39, 40.63], [-3.03, 8.84, 40.5], [-4.99, 8.15, 37.9], [-2.05, 6.07, 37.98], [-4.01, 5.38, 35.23], [-3.03, 8.84, 35.23], [-4.99, 8.42, 32.21], [-2.34, 6.09, 32.49], [-3.68, 5.31, 28.9], [-2.52, 8.27, 30.03], [-9.87, 9.53, 40.63], [2.83, 4.69, 40.5], [0.88, 4.01, 37.9], [-7.91, 10.21, 37.98], [-9.87, 9.53, 35.23], [2.83, 4.69, 35.23], [0.92, 3.9, 32.78], [-7.96, 10.26, 32.33], [-8.66, 9.1, 28.92], [2.81, 4.1, 30.24], [-0.1, 6.77, 40.63], [0.87, 10.22, 40.5], [-1.08, 9.53, 37.9], [1.85, 7.45, 37.98], [-0.1, 6.77, 35.23], [0.87, 10.22, 35.23], [-1.06, 9.46, 32.7], [1.83, 7.42, 32.44], [-0.13, 5.95, 30.03], [0.96, 9.44, 30.13], [-5.96, 10.91, 40.63], [-4.99, 14.36, 40.5], [-6.94, 13.68, 37.9], [-4.01, 11.59, 37.98], [-5.96, 10.91, 35.23], [-4.99, 14.36, 35.23], [-7.02, 13.77, 32.58], [-3.97, 11.76, 32.49], [-5.11, 12.72, 29.31], [-5.59, 15.8, 30.26]], "relaxed_positions_A": [[-6.48, 12.33, 7.37], [-3.75, 10.37, 7.42], [1.26, 2.32, 7.66], [2.67, 6.65, 7.59], [-7.33, 8.29, 7.78], [-1.46, 4.17, 7.79], [-8.45, 10.03, 7.6], [-7.07, 14.3, 7.95], [-2.01, 6.25, 7.9], [0.71, 4.32, 7.88], [-7.15, 11.26, 9.11], [0.42, 7.23, 9.29], [-10.74, 9.48, 9.39], [-6.31, 9.25, 9.35], [-4.19, 9.6, 9.44], [1.67, 5.47, 9.37], [4.9, 7.5, 9.59], [-5.02, 11.64, 9.67], [-7.99, 13.17, 9.6], [-1.68, 7.34, 9.69], [0.86, 4.14, 10.89], [-8.1, 10.58, 10.95], [-7.53, 8.43, 11.02], [-5.19, 14.15, 11.19], [-10.25, 10.35, 11.28], [4.38, 6.21, 11.25], [2.23, 6.55, 11.29], [-1.25, 4.0, 11.5], [-3.61, 10.13, 11.52], [-9.62, 8.26, 11.57], [1.66, 5.04, 12.79], [5.01, 7.53, 12.87], [-6.71, 9.04, 12.87], [-7.83, 13.23, 12.93], [-7.52, 11.12, 13.03], [-1.66, 6.97, 13.03], [-5.43, 11.53, 13.13], [1.97, 2.9, 13.19], [-0.43, 5.16, 13.2], [-4.59, 9.46, 13.27], [-0.69, 8.17, 14.5], [1.97, 6.18, 14.57], [4.2, 6.35, 14.59], [-0.43, 2.22, 14.76], [-1.47, 4.14, 14.83], [-7.33, 8.29, 14.83], [-5.43, 14.35, 14.89], [-10.06, 10.22, 15.07], [-7.83, 10.39, 15.09], [-5.17, 8.4, 15.15], [-1.27, 7.11, 16.38], [-5.43, 11.42, 16.46], [-7.83, 13.67, 16.46], [-0.43, 5.05, 16.52], [1.66, 5.46, 16.62], [-4.2, 9.6, 16.62], [1.97, 3.35, 16.72], [0.85, 7.53, 16.78], [-10.87, 9.04, 16.78], [-7.52, 11.53, 16.86], [3.78, 8.29, 18.09], [-2.24, 6.44, 18.16], [-4.59, 12.57, 18.17], [-8.1, 10.02, 18.35], [4.4, 6.22, 18.42], [1.47, 2.07, 18.42], [-0.69, 2.41, 18.48], [1.66, 8.15, 18.66], [2.24, 5.99, 18.67], [-6.71, 12.43, 18.74], [-4.2, 9.18, 19.97], [2.08, 3.39, 20.05], [-0.85, 4.9, 20.05], [-10.76, 9.08, 20.11], [-1.66, 6.97, 20.21], [-7.52, 11.12, 20.21], [0.43, 7.38, 20.31], [4.9, 7.04, 20.37], [-6.29, 9.3, 20.37], [1.27, 5.32, 20.45], [-6.55, 12.32, 21.68], [-3.89, 10.32, 21.74], [1.27, 2.21, 21.76], [2.5, 6.37, 21.94], [-7.33, 8.29, 22.0], [-1.47, 4.14, 22.0], [-8.36, 10.21, 22.07], [-7.13, 14.36, 22.24], [-1.97, 6.25, 22.26], [0.69, 4.26, 22.33], [-7.09, 11.26, 23.48], [0.46, 7.27, 23.65], [-10.79, 9.5, 23.64], [-6.28, 9.19, 23.7], [-4.2, 9.6, 23.82], [1.66, 5.46, 23.79], [4.93, 7.49, 23.89], [-4.99, 11.69, 23.98], [-7.93, 13.2, 23.99], [-1.65, 7.4, 24.02], [0.85, 4.11, 25.24], [-8.18, 10.56, 25.14], [-7.52, 8.44, 25.36], [-5.12, 14.16, 25.64], [1.42, 2.03, 25.56], [4.37, 6.26, 25.57], [2.21, 6.53, 25.75], [-1.31, 4.12, 25.87], [-3.64, 10.06, 25.93], [-9.65, 8.31, 25.98], [1.66, 4.78, 27.07], [4.84, 7.72, 27.05], [-6.88, 9.17, 27.32], [-7.93, 13.31, 27.33], [-7.48, 11.26, 26.97], [-1.66, 7.23, 27.39], [-5.51, 11.58, 27.35], [-9.55, 10.96, 27.55], [-0.25, 5.3, 27.64], [-4.67, 9.33, 27.81], [-3.55, 4.04, 7.37], [-0.82, 2.08, 7.42], [-1.67, 10.61, 7.66], [-6.12, 6.65, 7.59], [1.46, 8.29, 7.78], [-4.39, 12.45, 7.79], [0.34, 10.03, 7.6], [-4.14, 6.02, 7.95], [-4.94, 14.54, 7.9], [-2.22, 12.61, 7.88], [1.64, 11.26, 9.11], [-8.37, 7.23, 9.29], [-1.95, 9.48, 9.39], [2.49, 9.25, 9.35], [-1.26, 1.32, 9.44], [-7.12, 5.47, 9.37], [-3.89, 7.5, 9.59], [-2.09, 3.36, 9.67], [-5.06, 4.88, 9.6], [-4.61, 15.63, 9.69], [-2.07, 12.43, 10.89], [0.69, 10.58, 10.95], [1.26, 8.43, 11.02], [-2.26, 5.86, 11.19], [-1.46, 10.35, 11.28], [-4.41, 6.21, 11.25], [-6.56, 6.55, 11.29], [-4.18, 12.28, 11.5], [-0.68, 1.84, 11.52], [-0.83, 8.26, 11.57], [-1.27, 13.33, 12.79], [-3.78, 7.53, 12.87], [2.08, 9.04, 12.87], [-4.9, 4.94, 12.93], [1.27, 11.12, 13.03], [-4.59, 15.26, 13.03], [-2.5, 3.24, 13.13], [-0.96, 11.19, 13.19], [-3.36, 13.45, 13.2], [4.2, 9.46, 13.27], [-9.48, 8.17, 14.5], [-6.82, 6.18, 14.57], [-4.59, 6.35, 14.59], [-3.36, 10.51, 14.76], [-4.4, 12.43, 14.83], [1.47, 8.29, 14.83], [-2.5, 6.06, 14.89], [-1.27, 10.22, 15.07], [0.96, 10.39, 15.09], [3.62, 8.4, 15.15], [-10.06, 7.11, 16.38], [-2.5, 3.13, 16.46], [-4.9, 5.39, 16.46], [-3.36, 13.34, 16.52], [-7.13, 5.46, 16.62], [-1.27, 1.31, 16.62], [-0.96, 11.64, 16.72], [-7.94, 7.53, 16.78], [-2.08, 9.04, 16.78], [1.27, 11.53, 16.86], [-5.01, 8.29, 18.09], [-5.17, 14.73, 18.16], [-1.66, 4.28, 18.17], [0.69, 10.02, 18.35], [-4.4, 6.22, 18.42], [-1.47, 10.36, 18.42], [-3.62, 10.7, 18.48], [-7.13, 8.15, 18.66], [-6.55, 5.99, 18.67], [-3.78, 4.15, 18.74], [-1.27, 0.9, 19.97], [-0.85, 11.67, 20.05], [-3.78, 13.19, 20.05], [-1.97, 9.08, 20.11], [-4.59, 15.26, 20.21], [1.27, 11.12, 20.21], [-8.36, 7.38, 20.31], [-3.89, 7.04, 20.37], [2.5, 9.3, 20.37], [-1.66, 13.61, 20.45], [-3.62, 4.03, 21.68], [-0.96, 2.04, 21.74], [-1.66, 10.5, 21.76], [-6.29, 6.37, 21.94], [1.47, 8.29, 22.0], [-4.4, 12.43, 22.0], [0.43, 10.21, 22.07], [-4.2, 6.08, 22.24], [-4.9, 14.54, 22.26], [-2.24, 12.54, 22.33], [-4.19, 2.98, 23.52], [-8.37, 7.29, 23.65], [-1.99, 9.53, 23.64], [2.53, 9.18, 23.69], [-1.27, 1.34, 23.81], [-7.13, 5.47, 23.78], [-3.88, 7.49, 23.9], [-2.08, 3.43, 23.97], [-5.02, 4.91, 23.96], [-4.59, 15.65, 24.05], [-2.1, 12.44, 25.27], [0.67, 10.51, 25.21], [1.33, 8.41, 25.36], [-2.21, 5.98, 25.59], [-1.5, 10.34, 25.58], [-4.42, 6.25, 25.59], [-6.6, 6.58, 25.67], [-4.16, 12.24, 25.89], [-0.72, 2.0, 25.88], [-0.8, 8.33, 25.88], [-1.27, 13.31, 27.07], [-3.92, 7.35, 27.33], [2.19, 9.07, 27.3], [-5.07, 4.79, 27.08], [1.24, 10.99, 27.19], [-4.85, 15.43, 27.4], [-2.65, 3.5, 27.48], [-0.87, 10.99, 27.52], [-3.1, 12.88, 27.97], [-1.58, 1.55, 27.74], [-2.1, 12.32, 40.6], [-6.99, 7.48, 40.47], [-8.94, 6.8, 37.87], [-6.01, 4.71, 37.95], [-2.1, 12.32, 35.2], [-6.99, 7.48, 35.2], [-9.0, 6.83, 32.55], [-5.97, 4.56, 32.39], [-1.92, 11.31, 29.51], [-6.82, 6.33, 30.15], [3.76, 8.18, 40.6], [-1.13, 3.34, 40.47], [-3.08, 2.65, 37.87], [-0.15, 0.57, 37.95], [3.76, 8.17, 35.2], [-1.13, 3.34, 35.2], [-3.04, 2.71, 32.35], [-0.11, 0.62, 32.72], [3.14, 7.14, 28.58], [-0.43, 2.37, 30.24], [-4.06, 5.42, 40.6], [-3.08, 8.86, 40.47], [-5.03, 8.18, 37.87], [-2.1, 6.1, 37.95], [-4.06, 5.41, 35.2], [-3.08, 8.86, 35.2], [-4.99, 8.42, 32.17], [-2.27, 6.18, 32.47], [-3.78, 5.35, 28.92], [-2.41, 8.19, 30.08], [-9.92, 9.56, 40.6], [2.78, 4.72, 40.47], [0.83, 4.03, 37.87], [-7.96, 10.24, 37.95], [-9.92, 9.55, 35.2], [2.78, 4.72, 35.2], [0.9, 3.91, 32.75], [-7.98, 10.21, 32.34], [-8.63, 9.12, 28.99], [2.88, 4.05, 30.24], [-0.15, 6.8, 40.6], [0.83, 10.25, 40.47], [-1.12, 9.56, 37.87], [1.81, 7.48, 37.95], [-0.15, 6.79, 35.2], [0.83, 10.25, 35.2], [-1.07, 9.49, 32.71], [1.75, 7.38, 32.38], [-0.18, 5.74, 29.92], [0.92, 9.38, 30.13], [-6.01, 10.94, 40.6], [-5.03, 14.39, 40.47], [-6.98, 13.7, 37.87], [-4.05, 11.62, 37.95], [-6.01, 10.94, 35.2], [-5.03, 14.39, 35.2], [-7.07, 13.79, 32.57], [-3.99, 11.74, 32.49], [-5.12, 12.71, 29.3], [-5.62, 15.87, 30.23]], "largest_force_eV_per_A": 0.038}, "notes_on_the_results": {"warnings": ["The Fermi level has reached r²SCAN's own conduction band, whose carriers hold it back, so the barriers are less sure. The edges are read just behind the relaxed atoms.", "A negative barrier's size isn't reliable, since the edges were corrected after the charge had settled, and the k-mesh misses the band's extremum. It means that there is little or no barrier, and that the other is about the gap.", "The joined cell has rearranged, moving an atom of Sr in SrHg by 2.0 Å, and another search could end elsewhere.", "The crystals have begun to react or mix, and the values include that. These atoms have lost at least half of their shortest bonds to their own crystal, and are bonded to the other: 1 Sr of SrHg (from Hg to O)."]}, "run_times": ["structure search with the learned potential PET-MAD and D3 (300 atoms): 1,181 s on 16 vCPUs (Intel Xeon).", "r²SCAN+rVV10 potentials and edges of a bulk crystal in our DFT code (40 atoms): 42 s on 16 vCPUs (Intel Xeon).", "HSE06 band edges of a bulk crystal in our DFT code (40 atoms): 15 s on 60 vCPUs (AMD EPYC).", "r²SCAN+rVV10 relaxation of a slab in our DFT code, 4 runs (240 to 300 atoms): 344 to 1,558 s each on 16 vCPUs (Intel Xeon).", "r²SCAN+rVV10 single point of a slab in our DFT code, 2 runs (300 atoms): 552 to 734 s each on 60 vCPUs (Intel Xeon).", "r²SCAN+rVV10 single point of a slab in our DFT code, 2 runs (240 atoms): 352 to 353 s each on 16 vCPUs (Intel Xeon).", "r²SCAN+rVV10 relaxation of a slab in our DFT code (60 atoms): 269 s on 16 vCPUs (Intel Xeon).", "r²SCAN+rVV10 single point of a slab in our DFT code (60 atoms): 257 s on 16 vCPUs (Intel Xeon)."]}